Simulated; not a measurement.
{"material": "P-3m1 Nd₂O₂Se(0001) on P-3m1 Hf₂N₂S(0001)", "family": "junctions of semiconductors and insulators", "design": {"substrate": "Hf2N2S", "film": "Nd2O2Se", "fit": 1}, "method": "One abrupt interface between two stoichiometric slabs in vacuum, at 0 K, with the film strained to the substrate. Indices are on the axes of each space group's standard setting. Each crystal was relaxed beforehand in r²SCAN+rVV10 in VASP. The learned potential PET-MAD ranked its faces and endings, and with D3 chose the arrangement, and but for magnetic metals and some other magnets set the film's thinning and inner displacements and each slab's far face, which DFT holds as they are. r²SCAN+rVV10 in our DFT code (PAW, 480 eV, dipole correction) relaxed up to 6 Å on each side of the interface, and the same atoms of each slab alone, for up to three pairs of endings. The values are those of the pair with the highest work of separation less the cost of its two cuts, which is the potential's less what the bare slabs gain in DFT. Band edges are those of the unstrained bulk crystals in HSE06, plus any spin–orbit shift from r²SCAN in VASP, lined up by the atoms' potentials in each slab's middle, and followed to the interface along any field there.", "check_against_measurements": {"summary": "The valence offsets were compared with published measurements on 103 pairs, whatever face was measured, and the conduction offsets on 40, many of them derived from measured gaps. They were 0.91 and 0.93 eV off (root mean square). Half of the valence offsets were within 0.38 eV, but 19 missed by over 1 eV, and the worst by 3.9 eV. Sorted afterwards, those with a face that is said to be made neutral by a partly filled plane, or with a warning of a field, did no better than predicting no change, and those with a gap of over 6 eV were about 1.2 eV off. The work and the dipole are unchecked. About a fifth of the library was added after this comparison: most of its magnets, ordered alloys and semimetals, every crystal of over 24 atoms, and those with Pr, Nd or a noble gas.", "properties": {"valence offset": {"bar": "missed, with a mean error in a change of 0.92 eV, against a bar of 0.35 and 1.76 for predicting no change", "least_change_taken_as_resolved": "0.95 eV"}, "conduction offset": {"bar": "missed, with a mean error in a change of 0.70 eV, against a bar of 0.35 and 1.42 for predicting no change", "least_change_taken_as_resolved": "0.95 eV"}}}, "warnings": ["The 4f electrons of Nd are held in the core, as for a trivalent atom, by pslibrary's PAW files with an added f projector that was set by agreement with VASP.", "In real Nd₂O₂Se, 4f levels can lie inside this gap, which may then be narrower, and neither code has them.", "Nothing tests how far the two crystals would react in time, or whether this interface could be grown. Other faces, endings or oxygen contents can give very different values."], "caution": "Some of these results are doubtful; see the notes after them.", "substrate": {"formula": "Hf2N2S", "space_group": "P-3m1", "lattice_lengths_A": [3.571, 3.571, 6.394], "face": "(0001)", "cells_in_the_ending": 1, "outer_planes_before_relaxing": "N, Hf at 0.4 Å, S at 2.3 Å", "on_the_relaxed_bare_face": "each element's outermost atom lies at a depth of 0.0 Å for N, 0.5 Å for Hf and 2.4 Å for S", "hse06_gap_eV": 1.75, "r2scan_rvv10_gap_without_spin_orbit_coupling_eV": 1.18, "spin_orbit_coupling_included": true, "bare_ionisation_energy_eV": 6.06, "bare_electron_affinity_eV": 4.31}, "film": {"formula": "Nd2O2Se", "space_group": "P-3m1", "lattice_lengths_A": [3.991, 3.991, 7.023], "face": "(0001)", "cells_in_the_ending": 1, "outer_planes_before_relaxing": "O, Nd at 0.6 Å, Se at 2.6 Å", "on_the_relaxed_bare_face": "each element's outermost atom lies at a depth of 0.0 Å for O, 0.5 Å for Nd and 2.5 Å for Se", "note": "The lattice lengths are the unstrained crystal's, and the bare levels the strained film's.", "hse06_gap_eV": 2.98, "r2scan_rvv10_gap_without_spin_orbit_coupling_eV": 2.46, "spin_orbit_coupling_included": true, "bare_ionisation_energy_eV": 4.78, "bare_electron_affinity_eV": 1.8}, "fit": "3 cells of Nd₂O₂Se(0001) on 4 of Hf₂N₂S(0001), with [01-10] along [11-20], in 44.2 Å² and 125 atoms; the film is strained by +3.3% and +3.3% in the plane and −2.9% along its normal", "values": {"valence_offset_eV": -0.47, "conduction_offset_eV": 0.77, "work_of_separation_J_per_m2": 1.66, "shortest_distance_across_A": 2.01, "interface_dipole_eV": -1.74, "alignment": "straddling (type I), with the lower conduction edge in Hf₂N₂S and the higher valence edge in Hf₂N₂S"}, "standard_errors": {}, "definitions": {"valence_offset_eV": "The film's valence edge less the substrate's.", "conduction_offset_eV": "The film's conduction edge less the substrate's.", "work_of_separation_J_per_m2": "The energy to part the interface into two relaxed slabs, with the film still strained.", "shortest_distance_across_A": "The shortest distance between an atom of the substrate and one of the film.", "interface_dipole_eV": "How far joining raises the film's levels against the substrate's, from where a common vacuum level puts them."}, "search": ["the learned potential PET-MAD, with D3's dispersion, relaxed 32 placings, and has a work of separation of 1.49 J/m² for this one", "Hf₂N₂S ends, before relaxing and in one cell of its face, in N, Hf at 0.4 Å, S at 2.3 Å", "Nd₂O₂Se ends, before relaxing and in one cell of its face, in O, Nd at 0.6 Å, Se at 2.6 Å", "the potential has no spin, and was given La in place of Nd"], "other_endings": [], "bonding": "shortest distance across 2.01 Å (O–Hf, the film's atom first); contacts within 1.17 times their covalent radii and 0.7 Å of both atoms' shortest: O–Hf 4.5 per nm² at 2.01–2.07 Å, Nd–N 6.8 per nm² at 2.50–3.01 Å, Nd–Hf 2.3 per nm² at 3.54 Å", "structure": {"cell_A": [[7.142, 0.0, 0.0], [-3.571, 6.185, 0.0], [0.0, 0.0, 60.48]], "symbols": "N Hf S Hf N N Hf S Hf N N Hf S Hf N N Hf S Hf N N Hf S Hf N N Hf S Hf N N Hf S Hf N N Hf S Hf N N Hf S Hf N N Hf S Hf N N Hf S Hf N N Hf S Hf N N Hf S Hf N N Hf S Hf N N Hf S Hf N N Hf S Hf N O Nd Se Nd O O Nd Se Nd O O Nd Se Nd O O Nd Se Nd O O Nd Se Nd O O Nd Se Nd O O Nd Se Nd O O Nd Se Nd O O Nd Se Nd O", "substrate_atoms": 80, "positions_from_the_learned_potential_A": [[-0.0, 2.06, 7.69], [1.78, 1.03, 8.22], [0.0, 0.0, 10.11], [-0.0, 2.06, 12.0], [1.79, 1.03, 12.45], [-0.0, 2.06, 14.17], [1.79, 1.03, 14.61], [0.0, 0.0, 16.5], [-0.0, 2.06, 18.4], [1.79, 1.03, 18.84], [-0.0, 2.06, 20.56], [1.79, 1.03, 21.01], [0.0, 0.0, 22.9], [-0.0, 2.06, 24.79], [1.79, 1.03, 25.24], [0.0, 2.07, 26.95], [1.78, 1.04, 27.39], [7.12, 0.03, 29.24], [0.08, 2.05, 31.46], [1.85, 0.81, 31.65], [-1.79, 5.16, 7.69], [-0.0, 4.12, 8.22], [-1.78, 3.1, 10.11], [-1.79, 5.15, 12.0], [-0.0, 4.12, 12.45], [-1.79, 5.15, 14.17], [-0.0, 4.12, 14.61], [5.36, 3.09, 16.5], [-1.79, 5.15, 18.4], [-0.0, 4.12, 18.84], [-1.79, 5.15, 20.56], [-0.0, 4.12, 21.01], [5.36, 3.09, 22.9], [-1.79, 5.15, 24.79], [-0.0, 4.12, 25.24], [-1.79, 5.16, 26.94], [-0.0, 4.13, 27.4], [5.33, 3.05, 29.27], [-1.77, 5.08, 30.91], [0.03, 4.2, 31.74], [3.57, 2.06, 7.69], [5.36, 1.03, 8.22], [3.57, 0.0, 10.11], [3.57, 2.06, 12.0], [5.36, 1.03, 12.45], [3.57, 2.06, 14.17], [5.36, 1.03, 14.61], [3.57, 0.0, 16.5], [3.57, 2.06, 18.4], [5.36, 1.03, 18.84], [3.57, 2.06, 20.56], [5.36, 1.03, 21.01], [3.57, 0.0, 22.9], [3.57, 2.06, 24.79], [5.36, 1.03, 25.24], [3.56, 2.06, 26.94], [5.36, 1.03, 27.38], [0.02, 6.18, 29.22], [3.52, 2.15, 31.42], [5.35, 1.1, 31.76], [1.78, 5.16, 7.69], [3.57, 4.12, 8.22], [1.79, 3.1, 10.11], [1.78, 5.15, 12.0], [3.57, 4.12, 12.45], [1.79, 5.15, 14.17], [3.57, 4.12, 14.61], [1.79, 3.09, 16.5], [1.79, 5.15, 18.4], [3.57, 4.12, 18.84], [1.79, 5.15, 20.56], [3.57, 4.12, 21.01], [1.79, 3.09, 22.9], [1.79, 5.15, 24.79], [3.57, 4.12, 25.24], [1.79, 5.14, 26.94], [3.58, 4.12, 27.41], [1.79, 3.05, 29.39], [1.77, 5.27, 31.04], [3.54, 4.36, 31.75], [5.3, 1.76, 52.79], [4.11, 3.82, 52.26], [-0.65, 3.83, 50.2], [5.3, 1.76, 48.14], [4.11, 3.83, 47.57], [5.3, 1.76, 45.83], [4.11, 3.82, 45.26], [-0.65, 3.82, 43.29], [5.3, 1.76, 41.33], [4.11, 3.83, 40.75], [5.3, 1.76, 39.01], [4.12, 3.83, 38.39], [-0.71, 3.82, 36.32], [5.29, 1.61, 34.4], [3.25, 2.26, 33.42], [1.73, 3.82, 52.79], [0.54, 5.88, 52.26], [2.92, 5.89, 50.2], [1.73, 3.83, 48.14], [0.54, 5.89, 47.57], [1.73, 3.82, 45.83], [0.54, 5.89, 45.26], [2.92, 5.89, 43.29], [1.73, 3.83, 41.33], [0.54, 5.89, 40.75], [1.73, 3.82, 39.01], [0.54, 5.88, 38.38], [3.09, 5.83, 36.26], [1.58, 3.86, 34.31], [0.61, 5.85, 34.12], [-1.84, 5.88, 52.79], [0.54, 1.76, 52.26], [2.92, 1.76, 50.2], [-1.84, 5.89, 48.14], [0.54, 1.77, 47.57], [-1.84, 5.89, 45.83], [0.54, 1.76, 45.26], [2.92, 1.76, 43.29], [-1.84, 5.89, 41.33], [0.54, 1.77, 40.75], [-1.84, 5.89, 39.01], [0.53, 1.77, 38.38], [2.88, 1.82, 36.46], [1.99, 0.18, 34.09], [0.32, 1.97, 33.52]], "relaxed_positions_A": [[-0.0, 2.06, 7.69], [1.78, 1.03, 8.22], [0.0, 0.0, 10.11], [-0.0, 2.06, 12.0], [1.79, 1.03, 12.45], [0.0, 2.06, 14.17], [1.79, 1.03, 14.61], [0.0, 0.0, 16.5], [0.0, 2.06, 18.4], [1.79, 1.03, 18.84], [0.0, 2.06, 20.56], [1.79, 1.03, 21.01], [0.0, 0.0, 22.9], [0.0, 2.06, 24.79], [1.79, 1.03, 25.24], [0.01, 2.07, 26.96], [1.78, 1.04, 27.4], [7.11, 0.03, 29.27], [0.08, 2.05, 31.47], [1.87, 0.8, 31.66], [-1.79, 5.16, 7.69], [-0.0, 4.12, 8.22], [-1.78, 3.1, 10.11], [-1.79, 5.15, 12.0], [0.0, 4.12, 12.45], [-1.79, 5.15, 14.17], [0.0, 4.12, 14.61], [5.36, 3.09, 16.5], [-1.79, 5.15, 18.4], [0.0, 4.12, 18.84], [-1.79, 5.15, 20.56], [0.0, 4.12, 21.01], [5.36, 3.09, 22.9], [-1.79, 5.15, 24.79], [0.0, 4.12, 25.24], [-1.79, 5.16, 26.96], [-0.0, 4.13, 27.41], [5.32, 3.05, 29.28], [-1.77, 5.08, 30.93], [0.02, 4.17, 31.74], [3.57, 2.06, 7.69], [5.36, 1.03, 8.22], [3.57, 0.0, 10.11], [3.57, 2.06, 12.0], [5.36, 1.03, 12.45], [3.57, 2.06, 14.17], [5.36, 1.03, 14.61], [3.57, 0.0, 16.5], [3.57, 2.06, 18.4], [5.36, 1.03, 18.84], [3.57, 2.06, 20.56], [5.36, 1.03, 21.01], [3.57, 0.0, 22.9], [3.57, 2.06, 24.79], [5.36, 1.03, 25.24], [3.56, 2.06, 26.95], [5.36, 1.03, 27.39], [0.02, 6.18, 29.24], [3.52, 2.14, 31.43], [5.35, 1.13, 31.77], [1.78, 5.16, 7.69], [3.57, 4.12, 8.22], [1.79, 3.1, 10.11], [1.78, 5.15, 12.0], [3.57, 4.12, 12.45], [1.79, 5.15, 14.17], [3.57, 4.12, 14.61], [1.79, 3.09, 16.5], [1.79, 5.15, 18.4], [3.57, 4.12, 18.84], [1.79, 5.15, 20.56], [3.57, 4.12, 21.01], [1.79, 3.09, 22.9], [1.79, 5.15, 24.79], [3.57, 4.12, 25.24], [1.79, 5.14, 26.96], [3.57, 4.12, 27.41], [1.8, 3.07, 29.4], [1.76, 5.28, 31.09], [3.52, 4.37, 31.77], [5.3, 1.74, 52.59], [4.11, 3.81, 52.06], [-0.65, 3.81, 50.0], [5.3, 1.75, 47.94], [4.11, 3.81, 47.36], [5.3, 1.75, 45.63], [4.11, 3.81, 45.05], [-0.65, 3.81, 43.09], [5.3, 1.75, 41.12], [4.11, 3.81, 40.55], [5.3, 1.75, 38.81], [4.12, 3.82, 38.23], [-0.73, 3.81, 36.21], [5.29, 1.56, 34.34], [3.25, 2.26, 33.42], [1.73, 3.8, 52.59], [0.54, 5.87, 52.06], [2.92, 5.87, 50.0], [1.73, 3.81, 47.94], [0.54, 5.87, 47.36], [1.73, 3.81, 45.63], [0.54, 5.87, 45.05], [2.92, 5.87, 43.09], [1.73, 3.81, 41.12], [0.54, 5.87, 40.55], [1.73, 3.81, 38.81], [0.53, 5.87, 38.23], [3.1, 5.82, 36.16], [1.57, 3.81, 34.3], [0.65, 5.81, 34.01], [-1.84, 5.87, 52.59], [0.54, 1.74, 52.06], [2.92, 1.75, 50.0], [-1.84, 5.87, 47.94], [0.54, 1.75, 47.36], [-1.84, 5.87, 45.63], [0.54, 1.75, 45.05], [2.92, 1.75, 43.09], [-1.84, 5.87, 41.12], [0.54, 1.75, 40.55], [-1.84, 5.87, 38.81], [0.53, 1.75, 38.23], [2.9, 1.81, 36.38], [2.03, 0.2, 34.08], [0.33, 1.95, 33.52]], "largest_force_eV_per_A": 0.051}, "notes_on_the_results": {"warnings": ["The joined cell has rearranged, moving an atom of O in Nd₂O₂Se by 1.8 Å, and another search could end elsewhere."]}, "run_times": ["structure search with the learned potential PET-MAD and D3 (125 atoms): 245 s on 16 vCPUs (AMD EPYC).", "r²SCAN+rVV10 potentials and edges of a bulk crystal in our DFT code, 2 runs (5 atoms): 5 s each on 16 vCPUs (AMD EPYC).", "HSE06 band edges of a bulk crystal in our DFT code (5 atoms): 7 s on 16 vCPUs (AMD EPYC).", "HSE06 band edges of a bulk crystal in our DFT code (5 atoms): 28 s on 16 vCPUs (AMD EPYC).", "r²SCAN+rVV10 relaxation of a slab in our DFT code, 3 runs (45 to 125 atoms): 186 to 855 s each on 16 vCPUs (Intel Xeon).", "r²SCAN+rVV10 single point of a slab in our DFT code, 3 runs (45 to 125 atoms): 59 to 287 s each on 16 vCPUs (Intel Xeon)."]}